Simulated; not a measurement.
{"formula": "AuIn5Te8", "space_group": "C2", "property": "effective masses", "method": {"name": "r²SCAN+rVV10 without spin–orbit coupling or phonons, as the bare bands' conductivity masses, averaged over each edge's carriers at 300 K", "program": "The DFT code and BoltzTraP2 26.3.1", "known_error": "In our tests against HSE06 with spin–orbit coupling, r²SCAN's mean masses were 8% off for the electrons of 12 semiconductors and 13% off for the holes of nine, which were mostly too light."}, "notes": ["A carrier's mass is the harmonic mean over directions.", "The distance to the next band is the least at one k-point, among the states within 0.1 eV of the edge.", "Spin–orbit coupling on its heavy atoms can change the masses markedly.", "The remaining notes are on the crystal's structure and ground state.", "The ground state's two gaps alone don't show whether spin–orbit coupling has inverted the bands.", "Without spin–orbit coupling, a narrow gap in r²SCAN+rVV10 of a compound of Sb, Te, Hg or Tl can be too wide as well as too narrow.", "With spin–orbit coupling a gap in r²SCAN+rVV10 is usually too narrow, unless the bands are inverted, so it needn't be nearer the real one than the gap without."], "structure": {"cell": {"a": 8.832, "b": 12.441, "c": 8.834, "beta": 90.15}, "sites": [["Au", "2a", 0, 0, 0], ["In", "2a", 0, 0.485, 0], ["In", "2b", 0, 0.0086, 0.5], ["In", "2b", 0, 0.4952, 0.5], ["In", "4c", 0.2367, 0.2466, 0.2431], ["Te", "4c", 0.0194, 0.6331, 0.2474], ["Te", "4c", 0.034, 0.1334, 0.7575], ["Te", "4c", 0.2396, 0.8619, 0.0261], ["Te", "4c", 0.2453, 0.8603, 0.4751]], "relaxed_in": "r²SCAN+rVV10", "starting_structure": "a guess, made by putting other elements into another crystal's structure, and relaxing or resizing it with learned potentials"}, "values": {"electron_mass_mₑ": 0.14, "electron_masses_by_direction_mₑ": {"at 5° from the normal to the ab plane": 0.12, "at 5° from a": 0.13, "along b": 0.18}, "electron_density_of_states_mass_mₑ": 0.13, "effective_density_of_conduction_states_at_300_K_per_cm3": 1.2e+18, "conduction_bottom_at": "Γ", "distance_to_the_next_conduction_band_eV": 0.53, "hole_mass_mₑ": 0.48, "hole_masses_by_direction_mₑ": {"at 5° from the normal to the bc plane": 0.26, "along b": 0.67, "at 5° from c": 1.2}, "hole_density_of_states_mass_mₑ": 0.71, "effective_density_of_valence_states_at_300_K_per_cm3": 1.5e+19, "valence_top_at": "Γ", "distance_to_the_next_valence_band_eV": 0.04}, "ground_state": {"method": "r²SCAN+rVV10", "program": "dft", "energy_above_hull_meV_per_atom": 0, "magnetic_order": "none"}, "run_times": {"this_property": ["r²SCAN+rVV10 single point with band energies, 6 runs (14 atoms, 48 k-points): from 19 s (bands at 44 k-points) to 71 s (bands at 263 k-points) on 16 vCPUs (AMD EPYC), summing to 5.2 min.", "BoltzTraP2, band interpolation and Boltzmann transport (14 atoms, 4 bands, 777 irreducible k-points): 21 s on 4 vCPUs (Intel Xeon).", "Together these used 84 vCPU-minutes."]}}